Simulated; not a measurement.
{"material": "P6₃mc CdS(10-10) on I4/mmm Ca₄As₂O(101)", "family": "junctions of semiconductors and insulators", "design": {"substrate": "Ca4As2O", "film": "CdS", "fit": 1}, "method": "One abrupt interface between two stoichiometric slabs in vacuum, at 0 K, with the film strained to the substrate. Indices are on the axes of each space group's standard setting. Each crystal was relaxed beforehand in r²SCAN+rVV10 in VASP. The learned potential PET-MAD ranked its faces and endings, and with D3 chose the arrangement, and but for magnetic metals and some other magnets set the film's thinning and inner displacements and each slab's far face, which DFT holds as they are. r²SCAN+rVV10 in our DFT code (PAW, 480 eV, dipole correction) relaxed up to 6 Å on each side of the interface, and the same atoms of each slab alone, for up to three pairs of endings. The values are those of the pair with the highest work of separation less the cost of its two cuts, which is the potential's less what the bare slabs gain in DFT. Band edges are those of the unstrained bulk crystals in HSE06, plus any spin–orbit shift from r²SCAN in VASP, lined up by the atoms' potentials in each slab's middle, and followed to the interface along any field there.", "check_against_measurements": {"summary": "The valence offsets were compared with published measurements on 103 pairs, whatever face was measured, and the conduction offsets on 40, many of them derived from measured gaps. They were 0.91 and 0.93 eV off (root mean square). Half of the valence offsets were within 0.38 eV, but 19 missed by over 1 eV, and the worst by 3.9 eV. Sorted afterwards, those with a face that is said to be made neutral by a partly filled plane, or with a warning of a field, did no better than predicting no change, and those with a gap of over 6 eV were about 1.2 eV off. The work and the dipole are unchecked. About a fifth of the library was added after this comparison: most of its magnets, ordered alloys and semimetals, every crystal of over 24 atoms, and those with Pr, Nd or a noble gas.", "properties": {"valence offset": {"bar": "missed, with a mean error in a change of 0.92 eV, against a bar of 0.35 and 1.76 for predicting no change", "least_change_taken_as_resolved": "0.95 eV"}, "conduction offset": {"bar": "missed, with a mean error in a change of 0.70 eV, against a bar of 0.35 and 1.42 for predicting no change", "least_change_taken_as_resolved": "0.95 eV"}}}, "known_limit": "Our DFT code often warns that a k-mesh, which is shifted off Γ, lacks the crystal's symmetry. For 107 bulk crystals with that warning, the HSE06 gaps were within 0.1 eV of VASP's. Its effect on the slabs is untested.", "warnings": ["Nothing tests how far the two crystals would react in time, or whether this interface could be grown. Other faces, endings or oxygen contents can give very different values."], "substrate": {"formula": "Ca4As2O", "space_group": "I4/mmm", "lattice_lengths_A": [4.53, 4.53, 15.358], "face": "(101)", "cells_in_the_ending": 1, "outer_planes_before_relaxing": "Ca, As at 0.8 Å, Ca at 1.4 Å, As at 2.0 Å", "on_the_relaxed_bare_face": "each element's outermost atom lies at a depth of 0.0 Å for Ca, 0.5 Å for As and 3.0 Å for O", "hse06_gap_eV": 1.86, "r2scan_rvv10_gap_without_spin_orbit_coupling_eV": 1.55, "spin_orbit_coupling_included": true, "bare_ionisation_energy_eV": 3.28, "bare_electron_affinity_eV": 1.42}, "film": {"formula": "CdS", "space_group": "P6_3mc", "lattice_lengths_A": [4.149, 4.149, 6.761], "face": "(10-10)", "cells_in_the_ending": 1, "outer_planes_before_relaxing": "CdS, CdS at 1.2 Å", "on_the_relaxed_bare_face": "each element's outermost atom lies at a depth of 0.0 Å for S and 0.8 Å for Cd", "note": "The lattice lengths are the unstrained crystal's, and the bare levels the strained film's.", "hse06_gap_eV": 2.19, "r2scan_rvv10_gap_without_spin_orbit_coupling_eV": 1.59, "spin_orbit_coupling_included": true, "bare_ionisation_energy_eV": 6.76, "bare_electron_affinity_eV": 4.57}, "fit": "4 cells of CdS(10-10) on 3 of Ca₄As₂O(101), with [2-423] along [1-3-1], in 108.8 Å² and 222 atoms; the film is strained by +0.5% and −3.5% in the plane and +1.9% along its normal", "values": {"valence_offset_eV": -1.12, "conduction_offset_eV": -0.79, "work_of_separation_J_per_m2": 1.02, "shortest_distance_across_A": 2.6, "interface_dipole_eV": 2.36, "alignment": "staggered (type II), with the lower conduction edge in CdS and the higher valence edge in Ca₄As₂O"}, "standard_errors": {}, "definitions": {"valence_offset_eV": "The film's valence edge less the substrate's.", "conduction_offset_eV": "The film's conduction edge less the substrate's.", "work_of_separation_J_per_m2": "The energy to part the interface into two relaxed slabs, with the film still strained.", "shortest_distance_across_A": "The shortest distance between an atom of the substrate and one of the film.", "interface_dipole_eV": "How far joining raises the film's levels against the substrate's, from where a common vacuum level puts them."}, "search": ["the learned potential PET-MAD, with D3's dispersion, relaxed 32 placings of 2 pairs of endings, and has a work of separation of 1.09 J/m² for this one", "Ca₄As₂O ends, before relaxing and in one cell of its face, in Ca, As at 0.8 Å, Ca at 1.4 Å, As at 2.0 Å", "CdS ends, before relaxing and in one cell of its face, in CdS, CdS at 1.2 Å"], "other_endings": ["in the same DFT with Ca₄As₂O ending in CaO, Ca at 0.7 Å, As at 1.6 Å, Ca at 2.2 Å, which ranks 0.27 J/m² behind: valence offset −1.28 eV, conduction offset −0.95 eV, dipole +2.75 eV and work of separation 0.75 J/m², with a bare ionisation energy of 2.73 eV for Ca₄As₂O and Cd–O nearest across (its joined cell's furthest atom, of Cd, moved 1.02 Å)"], "bonding": "shortest distance across 2.60 Å (Cd–As, the film's atom first); contacts within 1.17 times their covalent radii and 0.7 Å of both atoms' shortest: Cd–As 3.7 per nm² at 2.60–2.78 Å, S–Ca 7.4 per nm² at 2.76–3.13 Å, Cd–Ca 7.4 per nm² at 3.10–3.49 Å", "structure": {"cell_A": [[-6.796, -8.006, 0.0], [6.796, -8.006, 0.0], [0.0, 0.0, 60.48]], "symbols": "Ca O Ca As Ca As Ca Ca O Ca As Ca As Ca Ca O Ca As Ca As Ca Ca O Ca As Ca As Ca Ca O Ca As Ca As Ca Ca O Ca As Ca As Ca Ca O Ca As Ca As Ca Ca O Ca As Ca As Ca Ca O Ca As Ca As Ca Ca O Ca As Ca As Ca Ca O Ca As Ca As Ca Ca O Ca As Ca As Ca Ca O Ca As Ca As Ca Ca O Ca As Ca As Ca Ca O Ca As Ca As Ca Ca O Ca As Ca As Ca Ca O Ca As Ca As Ca Ca O Ca As Ca As Ca Cd S Cd S Cd S Cd S Cd S Cd S Cd S Cd S Cd S Cd S Cd S Cd S Cd S Cd S Cd S Cd S Cd S Cd S Cd S Cd S Cd S Cd S Cd S Cd S Cd S Cd S Cd S Cd S Cd S Cd S Cd S Cd S Cd S Cd S Cd S Cd S Cd S Cd S Cd S Cd S Cd S Cd S Cd S Cd S Cd S Cd S Cd S Cd S", "substrate_atoms": 126, "positions_from_the_learned_potential_A": [[-0.01, -0.42, 7.08], [4.52, -7.86, 7.2], [-0.01, -5.88, 8.28], [-0.0, -2.97, 8.76], [4.53, -9.11, 9.17], [-2.27, -6.94, 9.89], [-2.26, -4.06, 10.73], [-0.0, -1.56, 11.43], [4.53, -9.55, 11.43], [0.0, -7.08, 12.16], [0.0, -4.25, 13.0], [4.53, -10.24, 13.59], [-0.0, -0.22, 14.19], [-2.27, -5.4, 15.02], [0.0, -2.88, 15.76], [-2.27, -2.88, 15.76], [4.53, -8.36, 16.51], [0.0, -5.54, 17.34], [-2.27, -3.52, 17.94], [-0.0, -1.5, 18.53], [-2.27, -6.69, 19.36], [0.0, -4.16, 20.11], [-2.27, -4.16, 20.11], [4.53, -9.64, 20.85], [0.0, -6.82, 21.69], [-2.27, -4.8, 22.28], [-0.0, -2.79, 22.88], [-2.27, -7.97, 23.71], [0.0, -5.44, 24.45], [-2.27, -5.44, 24.45], [-2.27, -2.92, 25.2], [4.53, -8.1, 26.03], [-2.27, -6.08, 26.63], [-0.0, -3.94, 27.12], [0.02, -1.09, 28.04], [0.01, -6.66, 28.66], [-2.25, -6.82, 28.77], [-2.27, -4.07, 29.47], [4.33, -9.25, 30.73], [-1.99, -7.09, 31.13], [0.09, -5.09, 30.99], [-0.04, -2.57, 32.14], [-2.27, -8.43, 7.08], [-4.54, -7.86, 7.2], [4.52, -5.88, 8.28], [-2.27, -10.97, 8.76], [-4.53, -9.11, 9.17], [2.26, -6.94, 9.89], [2.27, -4.06, 10.73], [-2.27, -9.57, 11.43], [-4.53, -9.55, 11.43], [4.53, -7.08, 12.16], [-2.27, -12.26, 13.0], [-4.53, -10.24, 13.59], [-2.27, -8.23, 14.19], [2.27, -5.4, 15.02], [-2.27, -10.89, 15.76], [2.27, -2.88, 15.76], [-4.53, -8.36, 16.51], [4.53, -5.54, 17.34], [2.27, -3.52, 17.94], [-2.27, -9.51, 18.53], [2.27, -6.69, 19.36], [-2.27, -12.17, 20.11], [2.27, -4.16, 20.11], [-4.53, -9.64, 20.85], [4.53, -6.82, 21.69], [2.27, -4.8, 22.28], [-2.27, -10.79, 22.88], [2.27, -7.97, 23.71], [4.53, -5.44, 24.45], [2.27, -5.44, 24.45], [2.27, -2.92, 25.2], [-4.53, -8.1, 26.03], [2.27, -6.08, 26.63], [-2.27, -12.04, 27.15], [-2.18, -9.14, 28.08], [4.49, -6.78, 28.81], [2.26, -6.92, 28.72], [2.24, -3.97, 29.4], [-4.46, -9.17, 30.74], [2.12, -7.08, 31.03], [-2.43, -13.1, 31.05], [-1.96, -10.43, 32.02], [2.26, -8.43, 7.08], [-0.01, -7.86, 7.2], [-4.54, -5.88, 8.28], [2.26, -10.97, 8.76], [-0.0, -9.11, 9.17], [-0.0, -14.94, 9.89], [0.0, -12.07, 10.73], [2.26, -9.57, 11.43], [-0.0, -9.55, 11.43], [-4.53, -7.08, 12.16], [2.27, -12.26, 13.0], [0.0, -10.24, 13.59], [2.27, -8.23, 14.19], [0.0, -13.41, 15.02], [2.27, -10.89, 15.76], [0.0, -10.89, 15.76], [0.0, -8.36, 16.51], [-4.53, -5.54, 17.34], [0.0, -11.53, 17.94], [2.27, -9.51, 18.53], [0.0, -14.69, 19.36], [2.27, -12.17, 20.11], [0.0, -12.17, 20.11], [0.0, -9.64, 20.85], [-4.53, -6.82, 21.69], [0.0, -12.81, 22.28], [2.27, -10.79, 22.88], [0.0, -15.97, 23.71], [-4.53, -5.44, 24.45], [0.0, -13.45, 24.45], [0.0, -10.92, 25.2], [0.0, -8.1, 26.03], [0.0, -14.09, 26.63], [2.27, -12.06, 27.17], [2.18, -9.18, 28.08], [-4.49, -6.73, 28.9], [-0.0, -14.77, 28.87], [-0.03, -12.17, 29.3], [-0.0, -9.35, 30.11], [-0.07, -15.01, 31.32], [2.4, -13.19, 31.28], [1.71, -10.58, 32.08], [0.64, -12.34, 52.58], [2.89, -4.32, 53.4], [3.58, -6.32, 52.07], [-0.64, -14.33, 51.87], [0.21, -10.33, 49.47], [-4.06, -10.33, 49.61], [3.54, -4.33, 48.29], [-0.72, -12.33, 48.27], [0.14, -12.34, 45.88], [2.68, -4.32, 45.91], [3.54, -6.33, 44.63], [-0.72, -14.34, 44.6], [0.14, -10.34, 42.22], [-4.12, -10.33, 42.25], [3.54, -4.33, 40.97], [-0.72, -12.33, 40.94], [0.14, -12.34, 38.56], [2.68, -4.32, 38.58], [3.38, -6.34, 37.21], [-0.86, -14.32, 37.35], [0.01, -9.97, 35.06], [-4.04, -10.65, 34.77], [3.71, -4.85, 33.57], [-0.47, -12.07, 33.74], [0.64, -8.33, 52.58], [-3.9, -8.32, 53.4], [-3.21, -10.33, 52.07], [-0.64, -10.33, 51.87], [0.21, -6.33, 49.47], [-4.06, -6.33, 49.61], [-3.26, -8.33, 48.29], [-0.72, -8.33, 48.27], [0.14, -8.34, 45.88], [-4.12, -8.33, 45.91], [-3.26, -10.34, 44.63], [-0.72, -10.33, 44.6], [0.14, -6.34, 42.22], [-4.12, -6.33, 42.25], [-3.26, -8.33, 40.97], [-0.72, -8.33, 40.94], [0.14, -8.34, 38.56], [-4.12, -8.33, 38.58], [-3.31, -10.33, 37.25], [-0.77, -10.32, 37.36], [0.06, -6.26, 34.61], [-4.14, -6.56, 35.14], [-4.11, -8.4, 33.41], [-1.19, -8.25, 33.62], [0.64, -4.33, 52.58], [2.89, -12.33, 53.4], [-3.21, -6.32, 52.07], [-0.64, -6.33, 51.87], [0.21, -2.33, 49.47], [2.74, -10.33, 49.61], [-3.26, -4.33, 48.29], [-0.72, -4.33, 48.27], [0.14, -4.34, 45.88], [2.68, -12.33, 45.91], [-3.26, -6.33, 44.63], [-0.72, -6.33, 44.6], [0.14, -2.33, 42.22], [2.68, -10.33, 42.25], [-3.26, -4.33, 40.97], [-0.72, -4.33, 40.94], [0.14, -4.34, 38.56], [2.68, -12.33, 38.58], [-3.05, -6.33, 37.43], [-0.56, -6.35, 37.19], [0.33, -2.3, 35.41], [2.6, -10.34, 34.74], [-3.36, -4.7, 33.66], [-1.01, -4.06, 34.23], [-6.15, -8.33, 52.58], [2.89, -8.32, 53.4], [3.58, -10.33, 52.07], [-0.64, -2.33, 51.87], [0.21, -14.34, 49.47], [2.74, -6.33, 49.61], [3.54, -8.33, 48.29], [6.08, -8.33, 48.27], [0.14, -0.33, 45.88], [2.68, -8.33, 45.91], [3.54, -10.34, 44.63], [-0.72, -2.33, 44.6], [0.14, -14.34, 42.22], [2.68, -6.33, 42.25], [3.54, -8.33, 40.97], [6.08, -8.33, 40.94], [0.14, -0.33, 38.56], [2.68, -8.33, 38.58], [3.37, -10.33, 37.2], [-0.89, -2.31, 37.51], [0.22, -14.02, 35.14], [2.63, -6.74, 34.75], [4.04, -8.61, 33.44], [6.51, -8.26, 33.86]], "relaxed_positions_A": [[-0.01, -0.42, 7.08], [4.52, -7.86, 7.2], [-0.01, -5.88, 8.28], [-0.0, -2.97, 8.76], [4.53, -9.11, 9.17], [-2.27, -6.94, 9.89], [-2.26, -4.06, 10.73], [-0.0, -1.56, 11.43], [4.53, -9.55, 11.43], [0.0, -7.08, 12.16], [0.0, -4.25, 13.0], [4.53, -10.24, 13.59], [0.0, -0.22, 14.19], [-2.27, -5.4, 15.02], [0.0, -2.88, 15.76], [-2.27, -2.88, 15.76], [4.53, -8.36, 16.51], [0.0, -5.54, 17.34], [-2.27, -3.52, 17.94], [0.0, -1.5, 18.53], [-2.27, -6.69, 19.36], [0.0, -4.16, 20.11], [-2.27, -4.16, 20.11], [4.53, -9.64, 20.85], [0.0, -6.82, 21.69], [-2.27, -4.8, 22.28], [0.0, -2.79, 22.88], [-2.27, -7.97, 23.71], [0.0, -5.44, 24.45], [-2.27, -5.44, 24.45], [-2.27, -2.92, 25.2], [4.53, -8.1, 26.03], [-2.27, -6.08, 26.63], [-0.0, -3.96, 27.15], [0.02, -1.09, 27.98], [0.01, -6.67, 28.68], [-2.25, -6.83, 28.78], [-2.26, -4.07, 29.48], [4.32, -9.27, 30.75], [-1.99, -7.11, 31.13], [0.09, -5.12, 31.05], [-0.05, -2.59, 32.15], [-2.27, -8.43, 7.08], [-4.54, -7.86, 7.2], [4.52, -5.88, 8.28], [-2.27, -10.97, 8.76], [-4.53, -9.11, 9.17], [2.26, -6.94, 9.89], [2.27, -4.06, 10.73], [-2.27, -9.57, 11.43], [-4.53, -9.55, 11.43], [4.53, -7.08, 12.16], [-2.27, -12.26, 13.0], [-4.53, -10.24, 13.59], [-2.27, -8.23, 14.19], [2.27, -5.4, 15.02], [-2.27, -10.89, 15.76], [2.27, -2.88, 15.76], [-4.53, -8.36, 16.51], [4.53, -5.54, 17.34], [2.27, -3.52, 17.94], [-2.27, -9.51, 18.53], [2.27, -6.69, 19.36], [-2.27, -12.17, 20.11], [2.27, -4.16, 20.11], [-4.53, -9.64, 20.85], [4.53, -6.82, 21.69], [2.27, -4.8, 22.28], [-2.27, -10.79, 22.88], [2.27, -7.97, 23.71], [4.53, -5.44, 24.45], [2.27, -5.44, 24.45], [2.27, -2.92, 25.2], [-4.53, -8.1, 26.03], [2.27, -6.08, 26.63], [-2.28, -12.05, 27.17], [-2.17, -9.14, 28.04], [4.49, -6.78, 28.81], [2.26, -6.92, 28.72], [2.23, -3.97, 29.42], [-4.47, -9.2, 30.77], [2.13, -7.09, 31.04], [-2.42, -13.11, 31.07], [-1.96, -10.43, 32.0], [2.26, -8.43, 7.08], [-0.01, -7.86, 7.2], [-4.54, -5.88, 8.28], [2.26, -10.97, 8.76], [-0.0, -9.11, 9.17], [-0.0, -14.94, 9.89], [0.0, -12.07, 10.73], [2.26, -9.57, 11.43], [-0.0, -9.55, 11.43], [-4.53, -7.08, 12.16], [2.27, -12.26, 13.0], [0.0, -10.24, 13.59], [2.27, -8.23, 14.19], [0.0, -13.41, 15.02], [2.27, -10.89, 15.76], [0.0, -10.89, 15.76], [0.0, -8.36, 16.51], [-4.53, -5.54, 17.34], [0.0, -11.53, 17.94], [2.27, -9.51, 18.53], [0.0, -14.69, 19.36], [2.27, -12.17, 20.11], [0.0, -12.17, 20.11], [0.0, -9.64, 20.85], [-4.53, -6.82, 21.69], [0.0, -12.81, 22.28], [2.27, -10.79, 22.88], [0.0, -15.97, 23.71], [-4.53, -5.44, 24.45], [0.0, -13.45, 24.45], [0.0, -10.92, 25.2], [0.0, -8.1, 26.03], [0.0, -14.09, 26.63], [2.27, -12.07, 27.19], [2.17, -9.19, 28.06], [-4.49, -6.74, 28.9], [-0.0, -14.79, 28.87], [-0.03, -12.17, 29.3], [-0.01, -9.35, 30.13], [-0.06, -15.04, 31.31], [2.39, -13.19, 31.29], [1.69, -10.58, 32.09], [0.66, -12.33, 52.59], [2.91, -4.32, 53.41], [3.59, -6.32, 52.09], [-0.63, -14.33, 51.88], [0.22, -10.33, 49.48], [-4.04, -10.33, 49.63], [3.55, -4.33, 48.31], [-0.7, -12.33, 48.28], [0.15, -12.34, 45.9], [2.69, -4.32, 45.92], [3.55, -6.33, 44.64], [-0.7, -14.33, 44.61], [0.15, -10.34, 42.23], [-4.1, -10.32, 42.26], [3.55, -4.33, 40.98], [-0.7, -12.33, 40.95], [0.15, -12.34, 38.57], [2.69, -4.32, 38.6], [3.39, -6.33, 37.2], [-0.85, -14.32, 37.38], [0.01, -9.97, 35.08], [-4.05, -10.67, 34.79], [3.71, -4.85, 33.58], [-0.49, -12.06, 33.77], [0.66, -8.33, 52.59], [-3.89, -8.32, 53.41], [-3.2, -10.32, 52.09], [-0.63, -10.33, 51.88], [0.22, -6.33, 49.48], [-4.04, -6.33, 49.63], [-3.25, -8.33, 48.31], [-0.7, -8.33, 48.28], [0.15, -8.33, 45.9], [-4.1, -8.32, 45.92], [-3.25, -10.33, 44.64], [-0.7, -10.33, 44.61], [0.15, -6.33, 42.23], [-4.1, -6.32, 42.26], [-3.25, -8.33, 40.98], [-0.7, -8.33, 40.95], [0.15, -8.33, 38.57], [-4.1, -8.32, 38.6], [-3.3, -10.32, 37.24], [-0.77, -10.32, 37.4], [0.08, -6.23, 34.52], [-4.15, -6.58, 35.16], [-4.12, -8.42, 33.41], [-1.21, -8.25, 33.65], [0.66, -4.32, 52.59], [2.91, -12.32, 53.41], [-3.2, -6.32, 52.09], [-0.63, -6.32, 51.88], [0.22, -2.32, 49.48], [2.75, -10.33, 49.63], [-3.25, -4.33, 48.31], [-0.7, -4.32, 48.28], [0.15, -4.33, 45.9], [2.69, -12.33, 45.92], [-3.25, -6.33, 44.64], [-0.7, -6.32, 44.61], [0.15, -2.33, 42.23], [2.69, -10.32, 42.26], [-3.25, -4.33, 40.98], [-0.7, -4.32, 40.95], [0.15, -4.33, 38.57], [2.69, -12.33, 38.6], [-3.03, -6.33, 37.42], [-0.54, -6.34, 37.19], [0.32, -2.29, 35.42], [2.59, -10.34, 34.76], [-3.38, -4.71, 33.66], [-1.05, -4.04, 34.28], [-6.14, -8.33, 52.59], [2.91, -8.32, 53.41], [3.59, -10.32, 52.09], [-0.63, -2.32, 51.88], [0.22, -14.33, 49.48], [2.75, -6.33, 49.63], [3.55, -8.33, 48.31], [6.09, -8.33, 48.28], [0.15, -0.33, 45.9], [2.69, -8.32, 45.92], [3.55, -10.33, 44.64], [-0.7, -2.32, 44.61], [0.15, -14.34, 42.23], [2.69, -6.32, 42.26], [3.55, -8.33, 40.98], [6.09, -8.33, 40.95], [0.15, -0.33, 38.57], [2.69, -8.32, 38.6], [3.39, -10.32, 37.2], [-0.88, -2.3, 37.55], [0.21, -14.02, 35.15], [2.63, -6.75, 34.76], [4.04, -8.63, 33.43], [6.51, -8.26, 33.89]], "largest_force_eV_per_A": 0.066}, "run_times": ["structure search with the learned potential PET-MAD and D3 (222 atoms): 481 s on 16 vCPUs (AMD EPYC).", "r²SCAN+rVV10 potentials and edges of a bulk crystal in our DFT code, 2 runs (4 to 7 atoms): 5 s each on 16 vCPUs (AMD EPYC, Intel Xeon).", "HSE06 band edges of a bulk crystal in our DFT code, 2 runs (4 to 7 atoms): 9 to 23 s each on 16 vCPUs (AMD EPYC, Intel Xeon).", "r²SCAN+rVV10 relaxation of a slab in our DFT code, 5 runs (96 to 222 atoms): 49 to 810 s each on 16 vCPUs (AMD EPYC, Intel Xeon).", "r²SCAN+rVV10 single point of a slab in our DFT code, 5 runs (96 to 222 atoms): 46 to 521 s each on 16 vCPUs (AMD EPYC)."]}